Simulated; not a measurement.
{"title": "Diffusion of In through TaB₂, as an interstitial", "series": ["Guests in TaB₂, between the sites", "In in conducting borides, oxides and phosphides, between the sites"], "method": "Plane-wave PAW DFT in our DFT code, in a neutral periodic cell of the ideal crystal, of fixed size, at 0 K, with no zero-point energy or spin–orbit coupling. The learned potential PET-OMat-S 1.0 proposed starting structures, and gives none of the values. r²SCAN relaxed them with quicker settings: a 2×2×2 k-mesh, a smearing of 0.2 eV, coarser grids, larger cores for a host's late metals, and plane waves that fade out around 390 eV. r²SCAN's energies are single points at those structures, on a 6×6×5 mesh (interpolated from a coarser one) with that cutoff at 390 eV and a search for lower electronic and magnetic states, and are extrapolated from a smearing of 0.1 eV to none. PBEsol, RPBE and optB86b-vdW gave single points on the coarse mesh, with spin only where r²SCAN has moments and with those structures stretched to each one's own lattice, and take r²SCAN's correction for the mesh. Tantalum has 13 valence electrons.", "search": "The potential found 35 forms and tried 222 paths between them. r²SCAN then made 41 relaxations, screened the saddles that could matter by single points, and made 39 climbing-image elastic bands, from bent starts. No saddle's vibrations were calculated. The search lets the guest push out a host atom that stays near, but adds no other defect to the ideal crystal. This is diffusion through the perfect lattice, while in a real film grain boundaries are often much faster.", "definitions": "The migration barrier is the highest saddle of the lowest path found on which the guest can travel without end, over the defect's lowest form. The highest saddle over the guest's own element is the solution energy plus the barrier. The guest comes from body-centred tetragonal In. A relaxation volume is by how much the defect would swell the crystal at a fixed shape (which the bulk modulus also assumes), and directions are on the conventional cell's three axes.", "known_errors": "Interstitials' barriers in compounds haven't been checked against measurements. In tests, a final mesh 1.6 times as dense moved 9 barriers by 0.01 eV on average (0.4% of their size, and 0.03 eV at most), and 21 vacancies' formation energies by 0.03 eV on average (1.4% of their size, and 0.13 eV at most). Cells of twice the size moved 14 barriers by 0.09 eV on average (3.0% of their size, and 0.39 eV at most), and 12 vacancies' formation energies by 0.07 eV on average (2.3% of their size, and 0.29 eV at most). VASP in our DFT code's place moved 7 barriers by 0.01 eV on average (0.3% of their size, and 0.02 eV at most), and 4 vacancies' formation energies by 0.01 eV on average (0.3% of their size, and 0.02 eV at most). The search can miss a lower path or form. Of 53 routes that a test searched again, twice as hard and with other potentials, 4 ended with a saddle or a resting form over 0.1 eV lower, and 2 with one that much higher, by up to 23% of the barrier. ", "host": {"name": "TaB₂", "structure": "AlB₂ type", "space_group": "P6/mmm (191)", "r²SCAN lattice constants, Å": [3.09, 3.09, 3.304], "r²SCAN bulk modulus, GPa": 315, "supercell": "192 sites, at least 12.36 Å from their images", "formation energy, eV per atom": {"r²SCAN": -0.68, "PBEsol": -0.71, "RPBE": -0.63, "optB86b-vdW": -0.66}, "r²SCAN mean Bader charges, e": {"Ta": 1.53, "B": -0.76}}, "values": {"migration barrier, eV": {"r²SCAN": 2.3, "PBEsol": 2.38, "RPBE": 2.1, "optB86b-vdW": 2.24}, "solution energy, eV": {"r²SCAN": 12.61, "PBEsol": 12.62, "RPBE": 12.27, "optB86b-vdW": 12.29}, "highest saddle over the guest's own element, eV": {"r²SCAN": 14.91, "PBEsol": 15.0, "RPBE": 14.36, "optB86b-vdW": 14.54}, "directions": "That barrier is for travel within the (0 0 1) plane or any equivalent.", "migration barrier in all three dimensions (an upper bound), eV": {"r²SCAN": 5.22, "PBEsol": 4.97, "RPBE": 5.01, "optB86b-vdW": 4.92}, "with the guest never resting on a host atom's site": {"lowest such form over the lowest of all, eV": {"r²SCAN": 0.46, "PBEsol": 0.7, "RPBE": 0.39, "optB86b-vdW": 0.54}, "migration barrier from that form, eV": {"r²SCAN": 4.73, "PBEsol": 4.29, "RPBE": 4.6, "optB86b-vdW": 4.37}}, "agreement": "r²SCAN, PBEsol, RPBE and optB86b-vdW put the migration barrier from 2.10 to 2.38 eV, a spread of 12% of r²SCAN's value."}, "rates": {"about": "Each is log₁₀ of a rate in s⁻¹, as ν exp(−E/kT) with that functional's energy. ν is 12 THz, the frequency in a sine-shaped well of the limiting hop's r²SCAN height, length and mass. That leaves out the entropy and the number of equivalent hops, which can add two or more decades, and an error of 0.1 eV is 0.75 decades at 400 °C.", "one interstitial's passages over the highest saddle": {"100 °C": {"r²SCAN": -18.0, "PBEsol": -19.1, "RPBE": -15.2, "optB86b-vdW": -17.2}, "400 °C": {"r²SCAN": -4.2, "PBEsol": -4.8, "RPBE": -2.6, "optB86b-vdW": -3.7}, "800 °C": {"r²SCAN": 2.3, "PBEsol": 1.9, "RPBE": 3.2, "optB86b-vdW": 2.5}}}, "the lowest form, in r²SCAN": {"form": "The guest is on a site of B, 0.16 Å from its centre. Empty or shared site: B (2.9 Å from the guest). An atom of B (3.1 Å from the guest) lies off the sites, 1.54 Å from an atom of B. An atom of B (3.1 Å from the guest) lies off the sites, 1.54 Å from an atom of B.", "guest's nearest atoms' distances, Å": {"B": [2.1, 2.11, 2.13], "Ta": [2.65, 2.65, 2.66, 2.66, 2.7, 2.7]}, "guest's moment, μB": 0.0, "relaxation volume, Å³": 31.2, "atoms around the guest (x y z from it, Å)": "B 0.16 -2.09 0.00; B -1.87 0.97 0.00; B 1.90 0.96 0.00; Ta 0.18 1.89 1.84; Ta 0.18 1.89 -1.85; Ta -1.44 -1.03 1.98; Ta -1.44 -1.03 -1.99; Ta 1.78 -0.99 1.77; Ta 1.78 -0.99 -1.77; B -1.47 2.62 0.00; B -1.43 -2.68 0.00; B -2.98 -0.03 0.77; B -2.98 -0.03 -0.77; B 1.70 2.66 0.00; B 1.72 -2.75 0.00; B 3.28 -0.05 0.00; B 0.18 -0.04 3.35; B 0.18 -0.04 -3.35; B -2.93 -1.66 0.00"}, "the highest saddle, in r²SCAN": {"on a hop in which": "an atom of B moves 1.77 Å and an atom of B moves 1.72 Å", "guest's nearest atoms' distances, Å": {"B": [2.22, 2.25, 2.3, 2.48, 2.7], "Ta": [2.58, 2.6, 2.62, 2.67, 2.86, 2.87]}, "guest's moment, μB": 0.0, "relaxation volume, Å³": 35.2, "atoms around the guest (x y z from it, Å)": "B -1.71 -1.42 0.05; B 1.58 1.50 -0.57; B 1.77 -1.46 0.22; B 2.44 0.13 -0.44; Ta -1.75 0.44 -1.84; Ta -1.69 0.48 1.91; Ta 1.70 0.48 1.93; Ta 1.41 0.35 -2.24; B -1.59 2.18 0.08; Ta -0.06 -2.31 -1.67; Ta 0.02 -2.27 1.75; B 1.60 2.61 0.45; B -3.14 -0.46 0.06; B -3.12 1.31 0.06; Ta 0.00 3.05 -1.51; B -0.01 -0.45 3.38; B 3.32 -0.79 0.40; B 3.03 1.60 0.29; B -0.16 -0.53 -3.43"}, "path": {"about": "Energies here are r²SCAN's with the quicker settings, over form A, which is the lowest with the final ones. These hops can be repeated without end, and each round advances the guest by 1.55 Å along [1 0 0] on average.", "forms": {"A": {"energy, eV": 0.0, "form": "The guest is on a site of B, 0.16 Å from its centre. Empty or shared site: B (2.9 Å from the guest). An atom of B (3.1 Å from the guest) lies off the sites, 1.54 Å from an atom of B. An atom of B (3.1 Å from the guest) lies off the sites, 1.54 Å from an atom of B."}, "B": {"energy, eV": 0.05, "form": "The guest is on a site of B, 0.01 Å from its centre. Empty or shared site: B (1.8 Å from the guest). An atom of B (2.1 Å from the guest) lies off the sites, 1.57 Å from an atom of B. An atom of B (2.1 Å from the guest) lies off the sites, 1.57 Å from an atom of B."}, "C": {"energy, eV": 0.72, "form": "The guest is on a site of B, 0.07 Å from its centre. Empty or shared site: B (3.5 Å from the guest). An atom of B (3.6 Å from the guest) lies off the sites, 1.52 Å from an atom of B. An atom of B (3.6 Å from the guest) lies off the sites, 1.52 Å from an atom of B."}, "D": {"energy, eV": 0.44, "form": "The guest lies off the sites, 0.77 Å from the nearest. Empty or shared sites: B (0.8 Å from the guest), B (1.0 Å from the guest), B (2.2 Å from the guest), B (3.1 Å from the guest). An atom of B (2.4 Å from the guest) lies off the sites, 1.59 Å from an atom of B. An atom of B (2.4 Å from the guest) lies off the sites, 1.59 Å from an atom of B. An atom of B (3.2 Å from the guest) lies off the sites, 1.56 Å from an atom of B. An atom of B (3.2 Å from the guest) lies off the sites, 1.56 Å from an atom of B."}, "E": {"energy, eV": 0.47, "form": "The guest lies off the sites, 0.9 Å from the nearest. Empty or shared sites: B (0.9 Å from the guest), B (0.9 Å from the guest), B (3.1 Å from the guest), B (3.1 Å from the guest). An atom of B (3.2 Å from the guest) lies off the sites, 1.56 Å from an atom of B. An atom of B (3.2 Å from the guest) lies off the sites, 1.56 Å from an atom of B. An atom of B (3.2 Å from the guest) lies off the sites, 1.56 Å from an atom of B. An atom of B (3.2 Å from the guest) lies off the sites, 1.56 Å from an atom of B."}}, "hops": [{"from": "A", "to": "B", "in which": "an atom of B moves 1.72 Å", "top, eV": 1.13}, {"from": "B", "to": "A", "in which": "an atom of B moves 1.72 Å", "top, eV": 1.13}, {"from": "A", "to": "C", "in which": "an atom of B moves 1.8 Å", "top, eV": 1.74}, {"from": "C", "to": "D", "in which": "an atom of B moves 1.85 Å", "top, eV": 2.25}, {"from": "D", "to": "E", "in which": "an atom of B moves 1.77 Å and an atom of B moves 1.72 Å", "top, eV": 2.27}, {"from": "E", "to": "D", "in which": "an atom of B moves 1.77 Å and an atom of B moves 1.72 Å", "top, eV": 2.27}, {"from": "D", "to": "C", "in which": "an atom of B moves 1.85 Å", "top, eV": 2.25}, {"from": "C", "to": "A", "in which": "an atom of B moves 1.8 Å", "top, eV": 1.74}]}, "notes_on_the_results": {"doubts": ["In r²SCAN this ideal crystal would gain by forming vacancies at any chemical potentials, so a real one probably differs from it, and nothing is given for an equilibrium."]}, "run_times": ["r²SCAN relaxation of the perfect supercell, in our DFT code (192 atoms): 106 s on 16 vCPUs (AMD EPYC).", "r²SCAN single points at the full cutoff, on the fine mesh with a search for lower electronic states, and on the coarse mesh, in our DFT code (192 atoms): 793 s on 16 vCPUs (AMD EPYC).", "single points in PBEsol, RPBE, optB86b-vdW, in our DFT code (192 atoms): 202 s on 8 vCPUs (AMD EPYC).", "relaxations of a reference crystal or molecule in each functional, in our DFT code, 8 runs (1 to 36 atoms): 5 to 49 s each on 8 vCPUs (AMD EPYC).", "a search for forms and paths with the learned potential PET-OMat-S 1.0, which only proposes structures, 2 runs (193 atoms): 8,338 to 8,986 s each on 8 vCPUs (AMD EPYC).", "a stretch of the search for the lowest path, which is many r²SCAN relaxations and elastic bands, in our DFT code (193 atoms): 1,428 s on one H100.", "r²SCAN single points at the full cutoff, on the fine mesh with a search for lower electronic states, and on the coarse mesh, in our DFT code, 8 runs (193 atoms): 32 to 40 s each on one H100.", "single points in PBEsol, RPBE, optB86b-vdW, in our DFT code (193 atoms): 47 s on one H100."]}